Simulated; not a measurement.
{"material": "F-43m CuBr(100) on R-3 La₄Ti₃O₁₂(10-14)", "family": "junctions of semiconductors and insulators", "design": {"substrate": "La4Ti3O12", "film": "CuBr", "fit": 1}, "method": "One abrupt interface between two stoichiometric slabs in vacuum, at 0 K, with the film strained to the substrate. Indices are on the axes of each space group's standard setting. Each crystal was relaxed beforehand in r²SCAN+rVV10 in VASP. The learned potential PET-MAD ranked its faces and endings, and with D3 chose the arrangement, and but for magnetic metals and some other magnets set the film's thinning and inner displacements and each slab's far face, which DFT holds as they are. r²SCAN+rVV10 in our DFT code (PAW, 480 eV, dipole correction) relaxed up to 6 Å on each side of the interface, and the same atoms of each slab alone, for up to three pairs of endings. The values are those of the pair with the highest work of separation less the cost of its two cuts, which is the potential's less what the bare slabs gain in DFT. Band edges are those of the unstrained bulk crystals in HSE06, plus any spin–orbit shift from r²SCAN in VASP, lined up by the atoms' potentials in each slab's middle, and followed to the interface along any field there.", "check_against_measurements": {"summary": "The valence offsets were compared with published measurements on 103 pairs, whatever face was measured, and the conduction offsets on 40, many of them derived from measured gaps. They were 0.91 and 0.93 eV off (root mean square). Half of the valence offsets were within 0.38 eV, but 19 missed by over 1 eV, and the worst by 3.9 eV. Sorted afterwards, those with a face that is said to be made neutral by a partly filled plane, or with a warning of a field, did no better than predicting no change, and those with a gap of over 6 eV were about 1.2 eV off. The work and the dipole are unchecked. About a fifth of the library was added after this comparison: most of its magnets, ordered alloys and semimetals, every crystal of over 24 atoms, and those with Pr, Nd or a noble gas.", "properties": {"valence offset": {"bar": "missed, with a mean error in a change of 0.92 eV, against a bar of 0.35 and 1.76 for predicting no change", "least_change_taken_as_resolved": "0.95 eV"}, "conduction offset": {"bar": "missed, with a mean error in a change of 0.70 eV, against a bar of 0.35 and 1.42 for predicting no change", "least_change_taken_as_resolved": "0.95 eV"}}}, "known_limit": "Our DFT code often warns that a k-mesh, which is shifted off Γ, lacks the crystal's symmetry. For 107 bulk crystals with that warning, the HSE06 gaps were within 0.1 eV of VASP's. Its effect on the slabs is untested.", "warnings": ["Nothing tests how far the two crystals would react in time, or whether this interface could be grown. Other faces, endings or oxygen contents can give very different values."], "caution": "Some of these results are doubtful; see the notes after them.", "substrate": {"formula": "La4Ti3O12", "space_group": "R-3", "lattice_lengths_A": [5.55, 5.55, 26.082], "face": "(10-14)", "cells_in_the_ending": 1, "outer_planes_before_relaxing": "LaO, O at 0.6 Å, TiO at 1.0 Å, LaO at 1.5 Å (the cut goes through a plane of La₂O₃, and leaves it partly filled, with LaO)", "on_the_relaxed_bare_face": "each element's outermost atom lies at a depth of 0.0 Å for O, 0.5 Å for La and 1.2 Å for Ti", "hse06_gap_eV": 4.5, "r2scan_rvv10_gap_without_spin_orbit_coupling_eV": 3.38, "spin_orbit_coupling_included": true, "bare_ionisation_energy_eV": 5.94, "bare_electron_affinity_eV": 1.44}, "film": {"formula": "CuBr", "space_group": "F-43m", "lattice_lengths_A": [5.624, 5.624, 5.624], "face": "(100)", "cells_in_the_ending": 2, "outer_planes_before_relaxing": "Cu, Br₂ at 1.4 Å, Cu₂ at 2.8 Å", "on_the_relaxed_bare_face": "each element's outermost atom lies at a depth of 0.0 Å for Br and 0.3 Å for Cu", "note": "The lattice lengths are the unstrained crystal's, and the bare levels the strained film's.", "hse06_gap_eV": 2.19, "r2scan_rvv10_gap_without_spin_orbit_coupling_eV": 0.88, "spin_orbit_coupling_included": true, "bare_ionisation_energy_eV": 6.01, "bare_electron_affinity_eV": 3.83}, "fit": "4 cells of CuBr(100) on 1 of La₄Ti₃O₁₂(10-14), with [010] along [1-210], in 59.9 Å² and 159 atoms; the film is strained by −1.3% and −4.0% in the plane and +4.5% along its normal", "values": {"valence_offset_eV": 2.02, "conduction_offset_eV": -0.29, "work_of_separation_J_per_m2": 0.8, "shortest_distance_across_A": 1.86, "interface_dipole_eV": 2.1, "alignment": "straddling (type I), with the lower conduction edge in CuBr and the higher valence edge in CuBr"}, "standard_errors": {"work_of_separation_J_per_m2": 0.04, "valence_offset_eV": 0.03, "conduction_offset_eV": 0.03, "interface_dipole_eV": 0.44, "shortest_distance_across_A": 0.02}, "definitions": {"valence_offset_eV": "The film's valence edge less the substrate's.", "conduction_offset_eV": "The film's conduction edge less the substrate's.", "work_of_separation_J_per_m2": "The energy to part the interface into two relaxed slabs, with the film still strained.", "shortest_distance_across_A": "The shortest distance between an atom of the substrate and one of the film.", "interface_dipole_eV": "How far joining raises the film's levels against the substrate's, from where a common vacuum level puts them.", "standard_errors": "Rough allowances for tied endings, a field in a slab, charge in r²SCAN's bands or a semimetal's gap on the k-mesh. They aren't statistical, and leave out the method's own error."}, "search": ["the learned potential PET-MAD, with D3's dispersion, relaxed 64 placings of 4 pairs of endings, and has a work of separation of 0.79 J/m² for this one", "La₄Ti₃O₁₂ ends, before relaxing and in one cell of its face, in LaO, O at 0.6 Å, TiO at 1.0 Å, LaO at 1.5 Å (the cut goes through a plane of La₂O₃, and leaves it partly filled, with LaO)", "CuBr(100) is made neutral by a partly filled outer plane, and ends, before relaxing and in 2 cells of its face, in Cu, Br₂ at 1.4 Å, Cu₂ at 2.8 Å"], "other_endings": ["in the same DFT with La₄Ti₃O₁₂ ending in O, LaO at 0.5 Å, TiO at 1.2 Å, LaO at 1.7 Å (the cut goes through a plane of La₂O₂, and leaves it partly filled, with LaO), which ranks 0.04 J/m² behind: valence offset +2.08 eV, conduction offset −0.22 eV, dipole +1.22 eV and work of separation 0.71 J/m², with a bare ionisation energy of 6.87 eV for La₄Ti₃O₁₂ and Cu–O nearest across (its joined cell's furthest atom, of Cu, moved 1.55 Å; less sure, for a rearranged joined cell and a rearranged bare slab)", "in the same DFT with La₄Ti₃O₁₂ ending in O, LaO at 0.5 Å, TiO at 1.2 Å, LaO at 1.7 Å (the cut goes through a plane of La₂O₂, and leaves it partly filled, with LaO) and CuBr ending in Br, Cu₂ at 1.4 Å, Br₂ at 2.8 Å, which ranks 0.25 J/m² behind: valence offset +1.93 eV, conduction offset −0.38 eV, dipole +0.89 eV and work of separation 0.68 J/m², with a bare ionisation energy of 6.87 eV for La₄Ti₃O₁₂, a bare ionisation energy of 5.84 eV for CuBr and Cu–O nearest across (its joined cell's furthest atom, of Br, moved 4.07 Å; less sure, for a rearranged joined cell and a rearranged bare slab)", "another pair of endings ties with the first, in this ranking or in the potential's alone, so its values could have come first"], "bonding": "shortest distance across 1.86 Å (Cu–O, the film's atom first); contacts within 1.17 times their covalent radii and 0.7 Å of both atoms' shortest: Cu–O 5.0 per nm² at 1.86–2.08 Å, Br–La 5.0 per nm² at 3.11–3.75 Å, Br–Ti 1.7 per nm² at 3.26 Å", "structure": {"cell_A": [[5.55, 0.0, 0.0], [0.0, 10.8, 0.0], [0.0, 0.0, 56.0]], "symbols": "La O O Ti O O La O O Ti O O La O O Ti O La O O La O Ti O O La O O Ti O O La O O Ti O La O O La O Ti O O La O O Ti O O La O O Ti O La O O La O Ti O O La O O Ti O O La O O Ti O La O O La O Ti O O La O O Ti O O La O O Ti O O La Cu Br Br Cu Cu Br Br Cu Cu Br Br Cu Cu Br Br Cu Cu Br Br Cu Cu Br Br Cu Cu Br Br Cu Cu Br Br Cu Cu Br Br Cu Cu Br Br Cu Cu Br Br Cu Cu Br Br Cu Cu Br Br Cu Cu Br Br Cu Cu Br Br Cu Cu Br Br Cu", "substrate_atoms": 95, "positions_from_the_learned_potential_A": [[5.2, 3.06, 7.27], [5.12, 5.25, 6.78], [4.41, 0.73, 7.81], [5.39, 6.6, 7.97], [1.58, 10.66, 8.1], [5.28, 8.52, 7.93], [2.61, 8.47, 8.63], [1.39, 6.42, 8.84], [1.19, 3.18, 8.81], [5.47, 10.43, 8.81], [4.17, 6.46, 9.27], [4.1, 3.35, 9.22], [2.75, 1.23, 9.66], [0.04, 1.12, 10.11], [3.86, 9.8, 10.04], [0.08, 3.11, 10.38], [1.11, 9.56, 10.49], [2.77, 5.04, 10.62], [2.55, 7.53, 11.0], [0.35, 4.85, 11.01], [0.01, 7.34, 11.2], [1.74, 2.7, 11.39], [2.74, 9.2, 11.73], [4.41, 2.78, 11.89], [2.99, 0.45, 12.19], [5.54, 0.2, 12.33], [4.38, 8.87, 12.65], [4.01, 6.05, 12.7], [2.77, 2.25, 12.93], [1.54, 9.25, 13.16], [1.17, 6.42, 13.21], [5.55, 4.16, 13.51], [2.45, 4.06, 13.58], [1.23, 1.69, 13.99], [2.77, 6.06, 14.1], [4.0, 2.02, 14.44], [0.0, 7.91, 14.72], [5.18, 10.45, 14.8], [3.14, 7.69, 14.93], [2.77, 10.23, 15.01], [4.32, 5.33, 15.29], [5.55, 1.28, 15.63], [1.55, 5.66, 15.74], [0.32, 3.28, 16.15], [2.77, 3.18, 16.22], [1.6, 0.92, 16.52], [1.24, 8.9, 16.57], [0.0, 5.1, 16.8], [4.31, 1.3, 17.03], [3.95, 9.27, 17.08], [2.77, 7.01, 17.38], [5.23, 6.92, 17.45], [4.0, 4.54, 17.86], [0.0, 8.91, 17.97], [1.23, 4.87, 18.31], [2.77, 10.76, 18.59], [2.41, 2.5, 18.67], [0.37, 10.54, 18.8], [0.0, 2.28, 18.87], [1.55, 8.18, 19.16], [2.77, 4.13, 19.5], [4.32, 8.51, 19.61], [3.1, 6.13, 20.02], [0.0, 6.04, 20.09], [4.38, 3.77, 20.39], [4.01, 0.95, 20.44], [2.77, 7.95, 20.67], [1.56, 4.19, 20.91], [1.2, 1.28, 20.97], [0.01, 9.94, 21.25], [2.55, 9.75, 21.42], [1.18, 7.41, 21.71], [2.81, 0.99, 21.88], [3.86, 7.55, 22.18], [5.55, 2.85, 22.37], [5.2, 5.35, 22.6], [3.07, 2.64, 22.62], [2.78, 5.17, 23.0], [4.48, 0.56, 23.1], [5.48, 7.06, 23.27], [1.72, 0.45, 23.59], [0.08, 9.08, 23.52], [2.75, 8.93, 23.89], [1.47, 6.85, 24.38], [1.34, 3.67, 24.26], [0.04, 10.63, 24.69], [4.34, 7.05, 24.77], [4.1, 3.89, 24.8], [2.94, 1.8, 25.01], [0.09, 1.7, 25.54], [3.95, 10.33, 25.49], [0.12, 3.59, 25.58], [1.17, 9.55, 25.83], [0.71, 4.95, 26.67], [0.33, 7.29, 26.43], [0.04, 2.41, 48.67], [4.05, 0.85, 49.21], [1.64, 9.31, 49.22], [2.81, 2.36, 47.78], [0.04, 10.43, 47.79], [1.43, 1.01, 46.19], [4.2, 9.11, 46.19], [0.04, 7.76, 44.73], [2.82, 10.46, 44.73], [4.2, 1.01, 43.26], [1.43, 9.11, 43.26], [2.82, 2.36, 41.79], [0.04, 10.46, 41.79], [1.43, 1.01, 40.33], [4.2, 9.11, 40.33], [0.04, 2.36, 38.86], [2.82, 10.46, 38.86], [4.2, 1.01, 37.39], [1.43, 9.11, 37.39], [2.82, 7.76, 35.92], [0.04, 10.46, 35.92], [1.43, 1.01, 34.45], [4.2, 9.11, 34.45], [5.24, 1.99, 33.08], [3.14, 10.76, 33.03], [4.13, 1.1, 31.22], [1.46, 9.33, 31.69], [2.27, 2.71, 29.75], [0.13, 10.48, 30.0], [1.48, 0.91, 28.42], [4.22, 9.01, 28.63], [2.63, 9.91, 27.07], [0.04, 7.81, 48.67], [4.05, 6.25, 49.21], [1.64, 3.91, 49.22], [2.81, 7.76, 47.78], [0.04, 5.03, 47.79], [1.43, 6.41, 46.19], [4.2, 3.71, 46.19], [0.04, 2.36, 44.73], [2.82, 5.06, 44.73], [4.2, 6.41, 43.26], [1.43, 3.71, 43.26], [2.82, 7.76, 41.79], [0.04, 5.06, 41.79], [1.43, 6.41, 40.33], [4.2, 3.71, 40.33], [0.04, 7.76, 38.86], [2.82, 5.06, 38.86], [4.2, 6.41, 37.39], [1.43, 3.71, 37.39], [2.82, 2.36, 35.92], [0.04, 5.06, 35.92], [1.43, 6.41, 34.45], [4.2, 3.71, 34.45], [0.02, 7.8, 32.9], [2.79, 5.08, 32.96], [4.35, 6.23, 31.57], [1.34, 3.56, 31.73], [3.12, 8.01, 30.61], [0.33, 4.66, 29.84], [1.53, 6.65, 29.2], [4.16, 3.6, 28.46], [2.1, 4.43, 27.79]], "relaxed_positions_A": [[5.2, 3.06, 7.27], [5.12, 5.25, 6.78], [4.41, 0.73, 7.81], [5.39, 6.6, 7.97], [1.58, 10.66, 8.1], [5.28, 8.52, 7.93], [2.61, 8.47, 8.63], [1.39, 6.42, 8.84], [1.19, 3.18, 8.81], [5.47, 10.43, 8.81], [4.17, 6.46, 9.27], [4.1, 3.35, 9.22], [2.75, 1.23, 9.66], [0.04, 1.12, 10.11], [3.86, 9.8, 10.04], [0.08, 3.11, 10.38], [1.11, 9.56, 10.49], [2.77, 5.04, 10.62], [2.55, 7.53, 11.0], [0.35, 4.85, 11.01], [0.01, 7.34, 11.2], [1.74, 2.7, 11.39], [2.74, 9.2, 11.73], [4.41, 2.78, 11.89], [2.99, 0.45, 12.19], [5.54, 0.2, 12.33], [4.38, 8.87, 12.65], [4.01, 6.05, 12.7], [2.77, 2.25, 12.93], [1.54, 9.25, 13.16], [1.17, 6.42, 13.21], [5.55, 4.16, 13.51], [2.45, 4.06, 13.58], [1.23, 1.69, 13.99], [2.77, 6.06, 14.1], [4.0, 2.02, 14.44], [0.0, 7.91, 14.72], [5.18, 10.45, 14.8], [3.14, 7.69, 14.93], [2.77, 10.23, 15.01], [4.32, 5.33, 15.29], [5.55, 1.28, 15.63], [1.55, 5.66, 15.74], [0.32, 3.28, 16.15], [2.77, 3.18, 16.22], [1.6, 0.92, 16.52], [1.24, 8.9, 16.57], [0.0, 5.1, 16.8], [4.31, 1.3, 17.03], [3.95, 9.27, 17.08], [2.77, 7.01, 17.38], [5.23, 6.92, 17.45], [4.0, 4.54, 17.86], [0.0, 8.91, 17.97], [1.23, 4.87, 18.31], [2.77, 10.76, 18.59], [2.41, 2.5, 18.67], [0.37, 10.54, 18.8], [0.0, 2.28, 18.87], [1.55, 8.18, 19.16], [2.77, 4.13, 19.5], [4.32, 8.51, 19.61], [3.1, 6.13, 20.02], [0.0, 6.04, 20.09], [4.38, 3.77, 20.39], [4.01, 0.95, 20.44], [2.77, 7.95, 20.67], [1.56, 4.18, 20.91], [1.2, 1.29, 20.97], [-0.01, 9.92, 21.26], [2.54, 9.75, 21.4], [1.2, 7.39, 21.73], [2.81, 0.99, 21.87], [3.9, 7.57, 22.17], [5.55, 2.83, 22.39], [5.19, 5.35, 22.61], [3.07, 2.64, 22.62], [2.78, 5.18, 22.98], [4.46, 0.54, 23.11], [5.49, 7.05, 23.29], [1.71, 0.46, 23.58], [0.11, 9.07, 23.53], [2.75, 8.94, 23.89], [1.47, 6.85, 24.39], [1.34, 3.7, 24.27], [0.04, 10.62, 24.7], [4.34, 7.06, 24.78], [4.12, 3.88, 24.8], [2.95, 1.79, 25.01], [0.11, 1.69, 25.52], [3.94, 10.34, 25.5], [0.14, 3.6, 25.6], [1.17, 9.54, 25.84], [0.71, 4.95, 26.69], [0.33, 7.31, 26.43], [0.05, 2.41, 48.67], [4.05, 0.85, 49.21], [1.65, 9.32, 49.22], [2.81, 2.36, 47.78], [0.04, 10.43, 47.79], [1.43, 1.01, 46.19], [4.2, 9.11, 46.19], [0.04, 7.76, 44.73], [2.82, 10.46, 44.73], [4.21, 1.01, 43.26], [1.43, 9.11, 43.26], [2.82, 2.36, 41.79], [0.04, 10.46, 41.79], [1.43, 1.01, 40.33], [4.21, 9.11, 40.33], [0.04, 2.36, 38.86], [2.82, 10.46, 38.86], [4.21, 1.01, 37.39], [1.43, 9.11, 37.39], [2.82, 7.76, 35.92], [0.04, 10.46, 35.92], [1.43, 1.01, 34.45], [4.21, 9.11, 34.45], [5.16, 1.92, 33.12], [3.19, 10.81, 33.05], [4.14, 1.1, 31.17], [1.47, 9.35, 31.69], [2.25, 2.69, 29.77], [0.19, 10.48, 29.95], [1.49, 0.94, 28.35], [4.23, 9.0, 28.63], [2.65, 9.86, 27.06], [0.05, 7.81, 48.67], [4.05, 6.25, 49.21], [1.65, 3.92, 49.22], [2.81, 7.76, 47.78], [0.04, 5.03, 47.79], [1.43, 6.41, 46.19], [4.2, 3.71, 46.19], [0.04, 2.36, 44.73], [2.82, 5.06, 44.73], [4.21, 6.41, 43.26], [1.43, 3.71, 43.26], [2.82, 7.76, 41.79], [0.04, 5.06, 41.79], [1.43, 6.41, 40.33], [4.21, 3.71, 40.33], [0.04, 7.76, 38.86], [2.82, 5.06, 38.86], [4.21, 6.41, 37.39], [1.43, 3.71, 37.39], [2.82, 2.36, 35.92], [0.04, 5.06, 35.92], [1.43, 6.41, 34.45], [4.21, 3.71, 34.45], [0.06, 7.81, 32.91], [2.78, 5.07, 32.96], [4.35, 6.24, 31.58], [1.33, 3.55, 31.76], [3.14, 8.03, 30.59], [0.28, 4.67, 29.89], [1.54, 6.63, 29.21], [4.14, 3.6, 28.47], [2.06, 4.46, 27.88]], "largest_force_eV_per_A": 0.021}, "notes_on_the_results": {"warnings": ["La₄Ti₃O₁₂'s bare levels, and so the dipole, are those of its partly filled plane, and may be far from a real surface's. So may the line-up, where the crystals hardly bond.", "CuBr's bare levels, and so the dipole, are those of its partly filled plane, and may be far from a real surface's. So may the line-up, where the crystals hardly bond.", "The joined cell has rearranged, moving an atom of Cu in CuBr by 1.2 Å, and another search could end elsewhere.", "Alone, the slab of CuBr has rearranged, moving an atom of Cu by 2.6 Å. Its bare levels are that slab's, and the work is measured against it."]}, "run_times": ["structure search with the learned potential PET-MAD and D3 (159 atoms): 462 s on 16 vCPUs (Intel Xeon).", "r²SCAN+rVV10 potentials and edges of a bulk crystal in our DFT code, 2 runs (2 to 19 atoms): 6 to 8 s each on 16 vCPUs (AMD EPYC).", "HSE06 band edges of a bulk crystal in our DFT code (19 atoms): 15 s on 60 vCPUs (AMD EPYC).", "HSE06 band edges of a bulk crystal in our DFT code (2 atoms): 6 s on 16 vCPUs (AMD EPYC).", "r²SCAN+rVV10 relaxation of a slab in our DFT code, 7 runs (64 to 159 atoms): 87 to 738 s each on 16 vCPUs (AMD EPYC, Intel Xeon).", "r²SCAN+rVV10 single point of a slab in our DFT code, 7 runs (64 to 159 atoms): 30 to 238 s each on 16 vCPUs (AMD EPYC, Intel Xeon)."]}